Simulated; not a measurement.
{"formula": "Sr2(SeO4)F2", "space_group": "C2/c", "property": "orbital make-up of the electronic states", "method": {"name": "r²SCAN, with Löwdin's projections of the states", "program": "our DFT code", "known_error": "In our tests on 61 crystals, our DFT code and VASP agreed within 0.05 eV on a centre and 1 point on a share nine times in ten, but another choice of orbitals often changes a share by 10 to 60% of itself, and typically moves a centre by 0.1 eV, or by 0.3 for an early metal's d and 0.7 for a metal's p."}, "notes": ["Our DFT code projects the states on free atoms' orbitals, made orthogonal by Löwdin's method, and our own script averages over energy, so counts and shares are approximate.", "A shell's centre is the mean energy of the middle 80% of its filled states, over all its element's atoms, and its marks are the means around their 10% and 90% points. Its count includes its share of the bonds, so a formally empty shell has one too.", "What a shell has below the lowest energy that is counted, as in the 2s bands of N, O and F, is left out, so its count can be short.", "Energies are from the valence-band top, and states are counted down to −12 eV. A shell may have gaps between its marks, so its centre is a mean and needn't be a level. Weight in a distant band can pull a mark far out, and the centre too.", "The shares of the highest filled and the lowest empty state are means over any states that are degenerate with them. Those within 0.3 eV can differ, since a flatter band nearby can outweigh that state.", "The empty d shell of Sr is projected on for the shares, and not for the counts.", "The d shell of Sr is wide enough to take in part of the neighbours' states, so its weight in the filled states can be too high.", "These states are calculated without spin–orbit coupling, which would split Se 4p.", "The remaining notes are on the crystal's structure and ground state.", "The gap in r²SCAN is typically 20 to 30% too narrow, by our tests."], "caution": "Some of these results are doubtful; see the notes after them.", "values": {"filled_shells": {"Se 4p": {"electrons_per_atom": 1.4, "centre_eV": -5.15, "lower_mark_eV": -5.5, "upper_mark_eV": -3.8}, "O 2p": {"electrons_per_atom": 4.9, "centre_eV": -2.02, "lower_mark_eV": -5.5, "upper_mark_eV": -0.5}, "F 2p": {"electrons_per_atom": 5.8, "centre_eV": -2.46, "lower_mark_eV": -2.9, "upper_mark_eV": -1.7}}, "shares_within_0.3_eV_of_the_valence_band_top_percent": {"O 2p": 97, "Sr 4d": 1, "the rest": 1}, "shares_within_0.3_eV_of_the_conduction_band_bottom_percent": {"O 2p": 32, "Sr 4d": 3, "F 2p": 1, "the rest": 64}, "shares_of_the_highest_filled_state_percent": {"O 2p": 98, "Sr 4d": 1, "the rest": 1}, "shares_of_the_lowest_empty_state_percent": {"O 2p": 28, "Sr 4d": 2, "the rest": 69}}, "structure": {"cell": {"a": 13.871, "b": 4.566, "c": 8.744, "beta": 109.37}, "sites": [["Sr", "8f", 0.1635, 0.0221, 0.0796], ["Se", "4e", 0, 0.4562, 0.25], ["O", "8f", 0.0017, 0.2407, 0.4024], ["O", "8f", 0.1041, 0.343, 0.8021], ["F", "8f", 0.2452, 0.463, 0.6229]], "relaxed_in": "r²SCAN", "starting_structure": "a guess, made by putting other elements into another crystal's structure, and relaxing or resizing it with learned potentials"}, "ground_state": {"method": "r²SCAN", "program": "our DFT code", "energy_above_hull_meV_per_atom": 2, "magnetic_order": "none"}, "notes_on_the_results": {"notes": ["The rest of the states lies in shells that aren't named, such as most elements' outer s, or in no orbital, as between the atoms. At the conduction-band bottom it is so large that the named shells are a poor description. Most metals' empty p shells aren't projected on, so their neighbours' counts and shares take in part of that weight."]}, "run_times": {"this_property": ["Our DFT code, r²SCAN single point with density of states, 2 runs (18 atoms, 108 k-points, 1,183-point k-mesh for the density of states): 37 to 45 s each on 16 vCPUs (AMD EPYC).", "Of these, the runs added for the analysis of the shells (methods run: r²SCAN) used 12 vCPU-minutes.", "Of these, the runs added for the analysis of the band edges (methods run: r²SCAN) used 9.9 vCPU-minutes.", "A calculation may also rest on runs that weren't added for it."]}}